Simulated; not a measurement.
{"formula": "RaTiO3", "space_group": "Pm-3m", "property": "band gap", "method": {"name": "HSE06, without phonons or spin–orbit coupling, but for the values that name the coupling", "program": "dft", "known_error": "In our tests on 25 oxides of early transition metals to which it gave 2 to 4 eV, HSE06 missed the measured gap, mostly an edge of absorption, by 0.4 eV on average, and was usually too wide."}, "notes": ["The change that spin–orbit coupling makes to the gap is from HSE06 made self-consistent with it.", "The remaining notes are on the crystal's structure and ground state.", "Nearly all the compounds of Ra from which the hull is built are copies of like elements' compounds, so a missing competing phase is likelier than usual."], "caution": "The crystal's structure or ground state is in some doubt; see the notes after the results.", "structure": {"cell": {"a": 4.05}, "sites": [["Ra", "1a", 0, 0, 0], ["Ti", "1b", 0.5, 0.5, 0.5], ["O", "3c", 0, 0.5, 0.5]], "relaxed_in": "r²SCAN", "starting_structure": "a guess, made by putting other elements into another crystal's structure, with its cell estimated from like compounds, by learned potentials and a fit to DFT's volumes"}, "values": {"band_gap_eV": 3.03, "gap_type": "direct", "valence_top_at": "Γ", "conduction_bottom_at": "Γ", "least_direct_gap_eV": 3.03, "band_gap_with_spin_orbit_eV": 2.79, "least_direct_gap_with_spin_orbit_eV": 2.79}, "ground_state": {"method": "r²SCAN", "program": "dft", "energy_above_hull_meV_per_atom": 28, "band_gap_eV": 2.05, "band_gap_with_spin_orbit_eV": 1.85, "magnetic_order": "none"}, "notes_on_the_results": {"notes": ["The remaining notes are on the crystal's structure and ground state.", "The crystal lies 28 meV per atom above another structure of this formula, one built by analogy with a form of BaTiO₃, in space group Amm2."]}, "run_times": {"this_property": ["HSE06 single point, 2 runs (5 atoms): 3 s (54 k-points) and 5 s (128 k-points) on 16 vCPUs (Intel Xeon).", "HSE06+SOC single point (5 atoms, 54 k-points): 47 s on 16 vCPUs (Intel Xeon).", "Together these used 15 vCPU-minutes."]}}